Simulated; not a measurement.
{"formula": "MgOs2O6", "space_group": "P4_2/mnm", "property": "orbital make-up of the electronic states", "method": {"name": "r²SCAN, with Löwdin's projections of the states", "program": "our DFT code", "known_error": "In our tests on 61 crystals, our DFT code and VASP agreed within 0.05 eV on a centre and 1 point on a share nine times in ten, but another choice of orbitals often changes a share by 10 to 60% of itself, and typically moves a centre by 0.1 eV, or by 0.3 for an early metal's d and 0.7 for a metal's p."}, "notes": ["Our DFT code projects the states on free atoms' orbitals, made orthogonal by Löwdin's method, and our own script averages over energy, so counts and shares are approximate.", "A shell's centre is the mean energy of the middle 80% of its filled states, over all its element's atoms, and its marks are the means around their 10% and 90% points. Its count includes its share of the bonds, so a formally empty shell has one too.", "What a shell has below the lowest energy that is counted, as in the 2s bands of N, O and F, is left out, so its count can be short.", "Energies are from the valence-band top, and states are counted down to −12 eV. A shell may have gaps between its marks, so its centre is a mean and needn't be a level. Weight in a distant band can pull a mark far out, and the centre too.", "The shares of the highest filled and the lowest empty state are means over any states that are degenerate with them. Those within 0.3 eV can differ, since a flatter band nearby can outweigh that state.", "The rest of the states lies in shells that aren't named, such as most elements' outer s, or in no orbital, as between the atoms. Most metals' empty p shells aren't projected on, so their neighbours' counts and shares take in part of that weight.", "These states are calculated without spin–orbit coupling, which would split Os 5d, and could mix or swap the make-up of the band edges.", "The remaining notes are on the crystal's structure and ground state.", "The ground state's two gaps alone don't show whether spin–orbit coupling has inverted the bands.", "With spin–orbit coupling a gap in r²SCAN is usually too narrow, unless the bands are inverted, so it needn't be nearer the real one than the gap without.", "The magnetic orders were compared without spin–orbit coupling, which is strong on Os, and can change which is lowest.", "r²SCAN can choose the wrong magnetic order, or give one to a crystal that really has none."], "caution": "The crystal's structure or ground state is in some doubt; see the notes after the results.", "values": {"filled_shells": {"Os 5d": {"electrons_per_atom": 5.3, "centre_eV": -4.56, "lower_mark_eV": -8.1, "upper_mark_eV": -0.6}, "O 2p": {"electrons_per_atom": 5.0, "centre_eV": -4.66, "lower_mark_eV": -7.7, "upper_mark_eV": -1.9}}, "shares_within_0.3_eV_of_the_valence_band_top_percent": {"O 2p": 49, "Os 5d": 49, "the rest": 2}, "shares_within_0.3_eV_of_the_conduction_band_bottom_percent": {"Os 5d": 70, "O 2p": 25, "the rest": 5}, "shares_of_the_highest_filled_state_percent": {"O 2p": 54, "Os 5d": 45, "the rest": 1}, "shares_of_the_lowest_empty_state_percent": {"Os 5d": 73, "O 2p": 22, "the rest": 4}}, "structure": {"cell": {"a": 4.61, "c": 9.151}, "sites": [["Mg", "2a", 0, 0, 0], ["Os", "4e", 0, 0, 0.3294], ["O", "4f", 0.3181, 0.3181, 0], ["O", "8j", 0.2985, 0.2985, 0.3249]], "relaxed_in": "r²SCAN", "starting_structure": "a guess, made by putting other elements into another crystal's structure, and relaxing or resizing it with learned potentials"}, "ground_state": {"method": "r²SCAN", "program": "our DFT code", "energy_above_hull_meV_per_atom": 0, "magnetic_order": "antiferromagnetic"}, "notes_on_the_results": {"notes": ["The remaining notes are on the crystal's structure and ground state.", "Without a U, the gap in r²SCAN of a compound with moments on an open d shell can be several times too narrow."]}, "run_times": {"this_property": ["Our DFT code, r²SCAN single point with density of states (18 atoms, 196 k-points, 864-point k-mesh for the density of states, spin-polarised): 96 s on 16 vCPUs (Intel Xeon)."]}}